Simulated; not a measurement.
{"property": "segregation of a dopant, solute or vacancy to a planar fault", "host": "GaP", "host_structure": "zinc-blende", "fault": "intrinsic stacking fault on (1 1 1)", "guest": "interstitial Na, at a charge of +1", "series": ["Interstitials at the intrinsic stacking fault on (1 1 1) in zinc-blende GaP"], "definition": "A segregation energy is that of the cell with the guest at a site, less that with it at the reference, 10.7 Å from the fault's middle. A negative one means that the fault binds the guest. The cell has a uniform background of opposite charge, and no free carriers. The record is for this charge alone, which needn't be the stable one. The fault is polar: in r²SCAN an electron's potential energy steps by −0.003 eV across it, as the height rises towards the cation face. So a positive guest lies 0.003 eV higher anywhere above the fault, until free carriers screen the step. Its energies are shifted to count from the crystal on the other side, with the repeated cell's own field taken out. Every method takes r²SCAN's step, so they agree more than they otherwise would. ", "method": "r²SCAN in VASP 6.6.1, with plane waves and PAW, in a fixed periodic cell of 192 sites, in which the faults lie 25 Å apart and the guest 13.4 Å from its images. The learned potential PET-MAD, which knows no charge, relaxed 31 starts, in the empty spheres and bonds near the fault and far from it. r²SCAN relaxed every atom from 18 starts, among them the potential's lowest forms, shaken and without symmetry. It took the PAW files P, Ga and Na_pv, and our own optimiser moved the atoms. Any Bader charges are critic2's, on VASP's grid, and any moments are within the PAW spheres. The plane waves had a cutoff of 350 eV, with Gaussian smearing of 0.01 eV, and energies are taken to zero width. The k-mesh was 2×2×1, shifted off Γ. Each final structure was run with and without spin, unless it had closed shells and a gap of over 0.4 eV, and the lower state kept. HSE06 and PBEsol repeated the main sites as single points on r²SCAN's structures, at 350 and 350 eV. The structures were scaled by 1.001 for PBEsol, which brings the pure host to that functional's own volume. HSE06 began from r²SCAN's spin, at the one k-point (¼, ¼, ¼) and with a coarser grid for the orbitals, and its energies add r²SCAN's change from those to its own mesh and grid. There is no spin–orbit coupling, and no vibration or temperature. Neighbours are listed out to 2.89 Å, or to 1.22 times the nearest one's distance if that is more. The clean fault's and the perfect crystal's values are from smaller cells, with their own meshes and cutoffs. VASP's warning BRMIX is harmless where it comes from starting a charged cell with neutral atoms' densities.", "known_errors": "No segregation energy has been checked against a measurement. Wider or longer cells moved ten guests' energies by 0.003 eV (3%) on average, and at most by 0.019. A search with about three times the starts, and harder shakes, changed one of 32 cases drawn at random by over 0.01 eV: an interstitial H, by 0.08. None of those guests had a lone pair. Any checks and tests that are quoted were made in another program, our DFT code, on like cells. On 33 cases in semiconductors, the two programs' segregation energies differed on average by 0.005 eV (2%) in r²SCAN and 0.004 (2%) in HSE06, and at most by 0.04 of 1.5 eV.", "segregation_energy_on_the_lowest_site_found_in_the_fault's_own_layers_eV": {"r2SCAN": -0.548, "HSE06": -0.554, "PBEsol": -0.529}, "agreement": "The methods agree on the sign. They span 0.025, or 5% of their mean size.", "sites": [{"height_ang": 1.48, "segregation_energy_eV": {"r2SCAN": -0.548, "HSE06": -0.554, "PBEsol": -0.529}, "r2SCAN": {"neighbours_ang": "3 P at 2.642, 3 Ga at 2.648, 3 P at 2.912, 3 Ga at 3.097", "bader_charge_e": 0.8, "gap_on_a_mesh_that_misses_the_band_edges_eV": 1.97}}, {"height_ang": 4.36, "segregation_energy_eV": {"r2SCAN": -0.013}, "r2SCAN": {"neighbours_ang": "4 Ga at 2.561, 6 P at 2.756", "bader_charge_e": 0.8, "gap_on_a_mesh_that_misses_the_band_edges_eV": 1.98}}, {"height_ang": -4.36, "segregation_energy_eV": {"r2SCAN": 0.139}, "r2SCAN": {"neighbours_ang": "4 P at 2.479, 3 Ga at 2.826, 3 Ga at 2.833", "bader_charge_e": 0.8, "gap_on_a_mesh_that_misses_the_band_edges_eV": 2.0}}, {"height_ang": -5.14, "segregation_energy_eV": {"r2SCAN": -0.009}, "r2SCAN": {"neighbours_ang": "4 Ga at 2.562, 3 P at 2.751, 3 P at 2.761", "bader_charge_e": 0.8, "gap_on_a_mesh_that_misses_the_band_edges_eV": 2.01}}, {"height_ang": 5.15, "segregation_energy_eV": {"r2SCAN": 0.145}, "r2SCAN": {"neighbours_ang": "3 P at 2.477, 1 P at 2.486, 3 Ga at 2.824, 3 Ga at 2.831", "bader_charge_e": 0.8, "gap_on_a_mesh_that_misses_the_band_edges_eV": 2.0}}, {"height_ang": 10.67, "role": "the reference", "stands_at_eV": 0.003, "r2SCAN": {"neighbours_ang": "4 Ga at 2.561, 5 P at 2.756, 1 P at 2.759", "bader_charge_e": 0.8, "gap_on_a_mesh_that_misses_the_band_edges_eV": 1.99}}, {"height_ang": -10.67, "segregation_energy_eV": {"r2SCAN": 0.152}, "r2SCAN": {"neighbours_ang": "4 P at 2.479, 6 Ga at 2.828", "bader_charge_e": 0.8, "gap_on_a_mesh_that_misses_the_band_edges_eV": 2.01}}], "clean_fault_r2SCAN": {"energy_mJ_per_m2": 45.1, "expansion_along_the_normal_ang": 0.031, "volume_for_each_site_ang3": 20.44}, "perfect_crystal_r2SCAN": {"space_group": "F-43m (216)", "unstrained_cell_to_which_the_indices_refer": {"a_ang": 5.466, "b_ang": 5.466, "c_ang": 5.466, "alpha": 90.0, "beta": 90.0, "gamma": 90.0}, "bulk_modulus_at_fixed_shape_and_sites_GPa": 91, "unstrained_gap_on_its_own_denser_mesh_eV": 1.9}, "structures_r2SCAN": {"about": "The atoms are those nearest the guest, in Å from it, with z along the fault's normal.", "cell_ang": [[11.596, -6.695, 0.0], [0.0, 13.39, 0.0], [0.0, 0.0, 25.28]], "at_a_height_of_1.48_ang": ["Na 0.000 0.000 0.000", "P -0.001 2.294 1.308", "P -1.987 -1.148 1.308", "P 1.988 -1.149 1.308", "Ga -0.001 2.389 -1.140", "Ga -2.070 -1.196 -1.139", "Ga 2.070 -1.197 -1.140", "P -1.931 1.113 -1.873", "P 1.931 1.114 -1.873", "P 0.000 -2.231 -1.873", "Ga 1.962 1.132 2.111", "Ga -1.963 1.133 2.111", "Ga 0.000 -2.268 2.111"], "at_the_reference": ["Na 0.000 0.000 0.000", "Ga -2.088 1.207 -0.858", "Ga 0.001 -2.412 -0.858", "Ga 0.001 0.000 2.561", "Ga 2.090 1.206 -0.858", "P -1.949 1.126 1.588", "P 0.001 -2.251 1.588", "P 1.950 1.125 1.587", "P -1.945 -1.123 -1.599", "P 0.001 2.247 -1.599", "P 1.947 -1.124 -1.599"]}, "run_times": ["r²SCAN relaxation of the perfect crystal, in VASP (2 atoms): 101 s on 16 vCPUs (AMD EPYC).", "r²SCAN relaxation of a fault, with single points of it and of the perfect crystal, in VASP, 2 runs (16 to 28 atoms): 379 to 705 s each on 32 vCPUs (AMD EPYC).", "a search of a guest's sites and forms on the learned potential PET-MAD (192 atoms): 183 s on 16 vCPUs (AMD EPYC).", "r²SCAN runs of the wide cell without a guest, in VASP, 2 runs (192 atoms): 458 to 2,044 s each on 32 vCPUs (AMD EPYC).", "r²SCAN relaxation and single point of a guest at one site, in VASP, 18 runs (193 atoms): 1,359 to 5,037 s each on 32 vCPUs (AMD EPYC, Intel Xeon).", "HSE06 single points on r²SCAN's structures, in VASP, 2 runs (193 atoms): 2,044 to 2,202 s each on 32 vCPUs (AMD EPYC).", "PBEsol search for the perfect crystal's volume, in VASP (2 atoms): 11 s on 16 vCPUs (AMD EPYC).", "PBEsol single points on r²SCAN's structures, in VASP, 2 runs (193 atoms): 216 to 245 s each on 32 vCPUs (AMD EPYC)."]}